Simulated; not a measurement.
{"formula": "Ba2CuGaS4", "space_group": "P2_1/m", "property": "infrared spectrum", "method": {"name": "r²SCAN, from the harmonic vibrations at Γ and the Born charges", "program": "dft", "known_error": "In our tests of r²SCAN on 200 measured infrared and Raman lines of 41 crystals, half of the frequencies were within 1.6% and nine in ten within 7%, soft ones worst, but no intensity was compared with a measurement."}, "notes": ["By symmetry, the optical modes are 15Ag + 9Bg, seen in Raman spectra alone; and 8Au + 13Bu, seen in infrared spectra alone.", "Only a few kinds of bond are examined in naming a mode's motion, so it may also stretch others.", "The lines are at their harmonic, transverse frequencies. Stability away from Γ wasn't calculated. Intensities are areas, averaged over directions and for a mole of the formula as it's written. A relative one has the largest as 100, and is null where symmetry forbids the line. Brackets give the direction of the field that is absorbed. Only the main shares of the kinetic energy are given.", "The remaining notes are on the crystal's structure and ground state.", "r²SCAN puts Cu's and Ag's filled d levels too high, so such a compound's gap is typically 0.6 to 1.1 eV too narrow, and can close."], "caution": "Some of these results are doubtful; see the notes after them.", "values": {"infrared_active_lines": 21, "strongest_line_cm-1": 295, "its_intensity_km_per_mol": 554, "total_intensity_km_per_mol": 2650, "highest_polar_longitudinal_frequency_cm-1": 383, "lines": [{"frequency_cm-1": 21, "symmetry": "Au (∥ b)", "relative_intensity": 22, "raman_active": false, "kinetic_energy": "S 54%, Ba 31%"}, {"frequency_cm-1": 40, "symmetry": "Bg", "relative_intensity": null, "raman_active": true, "kinetic_energy": "Ba 87%"}, {"frequency_cm-1": 56, "symmetry": "Au (∥ b)", "relative_intensity": 0, "raman_active": false, "kinetic_energy": "Ba 96%"}, {"frequency_cm-1": 70, "symmetry": "Ag", "relative_intensity": null, "raman_active": true, "kinetic_energy": "Ba 87%"}, {"frequency_cm-1": 71, "symmetry": "Bg", "relative_intensity": null, "raman_active": true, "kinetic_energy": "Ba 76%, Cu 22%"}, {"frequency_cm-1": 74, "symmetry": "Bg", "relative_intensity": null, "raman_active": true, "kinetic_energy": "Cu 64%, Ba 17%"}, {"frequency_cm-1": 75, "symmetry": "Ag", "relative_intensity": null, "raman_active": true, "kinetic_energy": "Ba 45%, Cu 36%"}, {"frequency_cm-1": 76, "symmetry": "Bu (⊥ b)", "relative_intensity": 0, "raman_active": false, "kinetic_energy": "Ba 42%, Cu 35%"}, {"frequency_cm-1": 81, "symmetry": "Bu (⊥ b)", "relative_intensity": 0, "raman_active": false, "kinetic_energy": "Ba 83%"}, {"frequency_cm-1": 85, "symmetry": "Au (∥ b)", "relative_intensity": 18, "raman_active": false, "kinetic_energy": "Cu 69%, S 28%"}, {"frequency_cm-1": 85, "symmetry": "Ag", "relative_intensity": null, "raman_active": true, "kinetic_energy": "Ba 80%"}, {"frequency_cm-1": 87, "symmetry": "Ag", "relative_intensity": null, "raman_active": true, "kinetic_energy": "Cu 45%, Ba 39%"}, {"frequency_cm-1": 89, "symmetry": "Ag", "relative_intensity": null, "raman_active": true, "kinetic_energy": "Cu 43%, Ba 40%"}, {"frequency_cm-1": 103, "symmetry": "Bg", "relative_intensity": null, "raman_active": true, "kinetic_energy": "S 91%"}, {"frequency_cm-1": 103, "symmetry": "Ag", "relative_intensity": null, "raman_active": true, "kinetic_energy": "Ba 57%, Cu 25%"}, {"frequency_cm-1": 104, "symmetry": "Au (∥ b)", "relative_intensity": 0, "raman_active": false, "kinetic_energy": "S 95%"}, {"frequency_cm-1": 107, "symmetry": "Bu (⊥ b)", "relative_intensity": 11, "raman_active": false, "kinetic_energy": "Cu 59%, Ba 33%"}, {"frequency_cm-1": 110, "symmetry": "Bg", "relative_intensity": null, "raman_active": true, "kinetic_energy": "S 63%, Ga 29%"}, {"frequency_cm-1": 119, "symmetry": "Bu (⊥ b)", "relative_intensity": 1, "raman_active": false, "kinetic_energy": "Ba 74%, Ga 18%"}, {"frequency_cm-1": 136, "symmetry": "Ag", "relative_intensity": null, "raman_active": true, "kinetic_energy": "Ga 42%, S 27%, Ba 16%"}, {"frequency_cm-1": 136, "symmetry": "Bu (⊥ b)", "relative_intensity": 23, "raman_active": false, "kinetic_energy": "Ga 31%, Cu 25%, Ba 22%"}, {"frequency_cm-1": 145, "symmetry": "Au (∥ b)", "relative_intensity": 0, "raman_active": false, "kinetic_energy": "S 50%, Ga 38%"}, {"frequency_cm-1": 146, "symmetry": "Bu (⊥ b)", "relative_intensity": 26, "raman_active": false, "kinetic_energy": "S 32%, Ba 28%, Ga 24%"}, {"frequency_cm-1": 148, "symmetry": "Bg", "relative_intensity": null, "raman_active": true, "kinetic_energy": "S 69%, Ga 21%"}, {"frequency_cm-1": 150, "symmetry": "Au (∥ b)", "relative_intensity": 0, "raman_active": false, "kinetic_energy": "S 88%"}, {"frequency_cm-1": 152, "symmetry": "Ag", "relative_intensity": null, "raman_active": true, "kinetic_energy": "Ga 36%, S 29%, Ba 22%"}, {"frequency_cm-1": 179, "symmetry": "Bg", "relative_intensity": null, "raman_active": true, "kinetic_energy": "S 89%"}, {"frequency_cm-1": 179, "symmetry": "Bu (⊥ b)", "relative_intensity": 30, "raman_active": false, "kinetic_energy": "S 63%, Ga 17%"}, {"frequency_cm-1": 180, "symmetry": "Au (∥ b)", "relative_intensity": 45, "raman_active": false, "kinetic_energy": "S 84%"}, {"frequency_cm-1": 186, "symmetry": "Bg", "relative_intensity": null, "raman_active": true, "kinetic_energy": "S 95%"}, {"frequency_cm-1": 203, "symmetry": "Ag", "relative_intensity": null, "raman_active": true, "kinetic_energy": "S 81%"}, {"frequency_cm-1": 213, "symmetry": "Ag", "relative_intensity": null, "raman_active": true, "kinetic_energy": "S 83%"}, {"frequency_cm-1": 227, "symmetry": "Bu (⊥ b)", "relative_intensity": 78, "raman_active": false, "kinetic_energy": "S 74%, Ga 21%"}, {"frequency_cm-1": 244, "symmetry": "Bu (⊥ b)", "relative_intensity": 10, "raman_active": false, "kinetic_energy": "S 88%", "motion": "stretches Cu–S"}, {"frequency_cm-1": 246, "symmetry": "Ag", "relative_intensity": null, "raman_active": true, "kinetic_energy": "S 88%", "motion": "stretches Cu–S"}, {"frequency_cm-1": 255, "symmetry": "Ag", "relative_intensity": null, "raman_active": true, "kinetic_energy": "S 91%", "motion": "stretches Cu–S"}, {"frequency_cm-1": 255, "symmetry": "Bu (⊥ b)", "relative_intensity": 11, "raman_active": false, "kinetic_energy": "S 92%"}, {"frequency_cm-1": 295, "symmetry": "Bu (⊥ b)", "relative_intensity": 100, "raman_active": false, "kinetic_energy": "S 73%, Ga 26%", "motion": "stretches Ga–S"}, {"frequency_cm-1": 299, "symmetry": "Ag", "relative_intensity": null, "raman_active": true, "kinetic_energy": "S 77%, Ga 22%", "motion": "stretches Ga–S"}, {"frequency_cm-1": 315, "symmetry": "Ag", "relative_intensity": null, "raman_active": true, "kinetic_energy": "S 85%", "motion": "stretches Ga–S"}, {"frequency_cm-1": 317, "symmetry": "Bu (⊥ b)", "relative_intensity": 19, "raman_active": false, "kinetic_energy": "S 93%", "motion": "stretches Ga–S"}, {"frequency_cm-1": 324, "symmetry": "Bg", "relative_intensity": null, "raman_active": true, "kinetic_energy": "S 72%, Ga 28%", "motion": "stretches Ga–S"}, {"frequency_cm-1": 324, "symmetry": "Au (∥ b)", "relative_intensity": 72, "raman_active": false, "kinetic_energy": "S 74%, Ga 26%", "motion": "stretches Ga–S"}, {"frequency_cm-1": 369, "symmetry": "Ag", "relative_intensity": null, "raman_active": true, "kinetic_energy": "S 88%", "motion": "stretches Ga–S and Cu–S"}, {"frequency_cm-1": 377, "symmetry": "Bu (⊥ b)", "relative_intensity": 11, "raman_active": false, "kinetic_energy": "S 87%", "motion": "stretches Ga–S and Cu–S"}]}, "structure": {"cell": {"a": 7.243, "b": 6.963, "c": 8.046, "beta": 106.23}, "sites": [["Ba", "2e", 0.2429, 0.25, 0.4377], ["Ba", "2e", 0.2555, 0.25, 0.9369], ["Cu", "2e", 0.737, 0.25, 0.3087], ["Ga", "2e", 0.7129, 0.25, 0.8024], ["S", "2e", 0.891, 0.25, 0.0917], ["S", "2e", 0.8915, 0.25, 0.6032], ["S", "4f", 0.4933, 0.003, 0.2513]], "relaxed_in": "r²SCAN", "starting_structure": "a guess, made by putting other elements into another crystal's structure, and relaxing or resizing it with learned potentials"}, "ground_state": {"method": "r²SCAN", "program": "dft", "energy_above_hull_meV_per_atom": 7, "magnetic_order": "none"}, "notes_on_the_results": {"notes": ["The Born charges, as means over directions and each element's atoms, are 2.74 for Ba, 0.84 for Cu, 2.72 for Ga and −2.26 for S. A line's dipole needn't follow from the mean Born charges, since their principal values run from −3.20 to −1.71 for S.", "The polar mode at 21 cm⁻¹ is so soft that a small error in the forces would move it far."]}, "run_times": {"this_property": ["r²SCAN DFPT Γ-point phonons, permittivity and Born charges with their ground state (16 atoms, 40 k-points, further k-points of its own for the field's response): 94 s on 16 vCPUs (AMD EPYC).", "r²SCAN DFPT Γ-point phonons with their ground state (16 atoms, 144 k-points): 87 s on 16 vCPUs (AMD EPYC).", "Together these used 48 vCPU-minutes."]}}